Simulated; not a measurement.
{"formula": "CaAl", "space_group": "Pmmn", "property": "plasma frequency and Fermi velocity", "method": {"name": "r²SCAN", "program": "The DFT code and BoltzTraP2 26.3.1", "known_error": "In our tests on 28 metals, its plasma frequencies missed the measured ones by 13% in the median and were mostly too high, most of all in the magnets Fe and FeSn, at 1.7 and 2.6 times the measured."}, "notes": ["BoltzTraP2 interpolated the bands from 495 irreducible k-points. The sums over the Fermi surface are at 300 K, without spin–orbit coupling. The plasma frequency is Drude's, unscreened. All electrons are taken to have one mean free path λ, which isn't calculated. Correlations that make electrons heavier are left out."], "caution": "The crystal's structure or ground state is in some doubt; see the notes after the results.", "structure": {"origin_choice": 2, "cell": {"a": 5.643, "b": 9.383, "c": 9.864}, "sites": [["Ca", "2a", 0.25, 0.25, 0.0082], ["Ca", "4e", 0.25, 0.0633, 0.4159], ["Ca", "4e", 0.25, 0.5505, 0.8083], ["Al", "2b", 0.25, 0.75, 0.5487], ["Al", "4e", 0.25, 0.6029, 0.1251], ["Al", "4f", 0.007, 0.25, 0.6859]], "relaxed_in": "r²SCAN", "starting_structure": "a guess, made by putting other elements into another crystal's structure, and relaxing or resizing it with learned potentials"}, "values": {"plasma_frequency_eV": 2.11, "rms_fermi_velocity_1e5_m_per_s": 3.1, "resistivity_times_mean_free_path_1e-16_ohm_m2": 36.9, "lowest_plasma_frequency_eV": 1.65, "highest_plasma_frequency_eV": 2.35, "resistivity_times_mean_free_path_along_best_axis_1e-16_ohm_m2": 30.8, "resistivity_times_mean_free_path_along_worst_axis_1e-16_ohm_m2": 59.6}, "ground_state": {"method": "r²SCAN", "program": "dft", "energy_above_hull_meV_per_atom": 0, "magnetic_order": "none"}, "notes_on_the_results": {"notes": ["The plasma frequency is 2.35 eV along a, 2.26 along b and 1.65 along c, with a root mean square of 2.11. On their own k-mesh, these sums have 0.46 states per eV and atom at the Fermi level.", "The resistivity times λ is 30.8 × 10⁻¹⁶ Ω m² along b, 31.1 along a and 59.6 along c, with a harmonic mean of 36.9.", "The remaining notes are on the crystal's structure and ground state.", "Learned potentials relaxed some other structures of this formula and put them higher, and DFT didn't calculate them, so one may still be lower."]}, "run_times": {"this_property": ["r²SCAN single point with band energies, 7 runs (20 atoms, 90 k-points): from 10 s (bands at 39 k-points) to 37 s (bands at 320 k-points) on 16 vCPUs (AMD EPYC), summing to 2.9 min.", "BoltzTraP2, band interpolation and Boltzmann transport, 4 runs (20 atoms): from 2 s (8 bands, 39 irreducible k-points) to 3 s (9 bands, 495 irreducible k-points) on 4 vCPUs (Intel Xeon), summing to 9 s.", "Together these used 46 vCPU-minutes."]}}